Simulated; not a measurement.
{"formula": "Sr2Te3O8", "space_group": "C2/c", "property": "effective masses", "method": {"name": "r²SCAN without spin–orbit coupling or phonons, as the bare bands' conductivity masses, averaged over each edge's carriers at 300 K", "program": "The DFT code and BoltzTraP2 26.3.1", "known_error": "We have no test on bands as narrow as its holes', whose masses depend strongly on the functional, and whose real carriers often hop as small polarons, while in our tests the electrons' masses of 12 semiconductors were 8% off HSE06's."}, "notes": ["A carrier's mass is the harmonic mean over directions.", "The distance to the next band is the least at one k-point, among the states within 0.1 eV of the edge.", "Spin–orbit coupling on its heavy atoms can change the masses markedly.", "Values are capped at 50 mₑ. A heavier mass is only rough, and the interpolation's noise can make it far too light.", "Coordinates of k are in the reciprocal axes of the conventional cell.", "The remaining notes are on the crystal's structure and ground state.", "The gap in r²SCAN is typically 20 to 30% too narrow, by our tests."], "caution": "Some of these results are doubtful; see the notes after them.", "values": {"electron_mass_mₑ": 1.6, "electron_masses_by_direction_mₑ": {"at 4° from [10−1]": 0.81, "along b": 2.9, "at 9° from [101]": 3.5}, "electron_density_of_states_mass_mₑ": 3.6, "effective_density_of_conduction_states_at_300_K_per_cm3": 1.7e+20, "conduction_bottom_at": "zone-boundary point k = (0.5, 0.5, −0.5)", "distance_to_the_next_conduction_band_eV": 0.02, "hole_mass_mₑ": 15, "hole_masses_by_direction_mₑ": {"at 14° from [10−1]": 8.5, "along b": 17, "at 9° from [101]": "over 50"}, "hole_density_of_states_mass_mₑ": 20, "effective_density_of_valence_states_at_300_K_per_cm3": 2.2e+21, "valence_top_at": "zone-boundary point k = (0.5, 0.5, −0.5)", "distance_to_the_next_valence_band_eV": 0.0}, "structure": {"cell": {"a": 14.113, "b": 6.149, "c": 13.058, "beta": 95.86}, "sites": [["Sr", "8f", 0.224, 0.1751, 0.3521], ["Te", "4e", 0, 0.8913, 0.25], ["Te", "8f", 0.1394, 0.1481, 0.0737], ["O", "8f", 0.0568, 0.076, 0.3501], ["O", "8f", 0.1241, 0.0874, 0.6687], ["O", "8f", 0.1951, 0.3312, 0.1753], ["O", "8f", 0.2454, 0.0065, 0.0302]], "relaxed_in": "r²SCAN", "starting_structure": "a guess, made by putting other elements into another crystal's structure, and relaxing or resizing it with learned potentials"}, "ground_state": {"method": "r²SCAN", "program": "dft", "energy_above_hull_meV_per_atom": 40, "magnetic_order": "none"}, "notes_on_the_results": {"notes": ["Holes, whose edge lies at the zone-boundary point k = (0.5, 0.5, −0.5): 8.51 mₑ at 14° from [10−1], 17.2 along b and 53 at 9° from [101], with a harmonic mean of 15.4. Their density-of-states mass, with all bands and valleys, is 19.6 mₑ. At the edge's own wavevector, the next band lies 0.02 eV lower. Among the states within 0.1 eV of the edge, that vertical distance falls to zero.", "A check of the slopes at some points suggests that the interpolation makes the holes about 8% too heavy."]}, "run_times": {"this_property": ["r²SCAN single point with band energies, 6 runs (26 atoms, 24 k-points): from 15 s (bands at 30 k-points) to 58 s (bands at 320 k-points) on 16 vCPUs (AMD EPYC), summing to 3.5 min.", "r²SCAN single point with band energies (26 atoms, 24 k-points, bands at 1 k-point): 19 s on 4 vCPUs (AMD EPYC).", "BoltzTraP2, band interpolation and Boltzmann transport (26 atoms, 10 bands, 657 irreducible k-points): 19 s on 4 vCPUs (AMD EPYC).", "Together these used 59 vCPU-minutes."]}}